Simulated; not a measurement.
{"formula": "TiFe", "space_group": "Pm-3m", "property": "Bader charges", "method": {"name": "r²SCAN, with Bader's analysis of the density", "program": "our DFT code", "known_error": "In our tests on over 100 crystals, our DFT code's and VASP's mean charges of an element differed by 0.01 e in the median, and by about 0.3 e at most, in perchlorates, where our DFT code's match a calculation with all the electrons."}, "notes": ["A Bader charge is not an oxidation state: in a salt it's usually smaller, and in an alloy it also counts how the atoms share the space.", "Our own script averages the atoms' charges, and gives any maximum of the density on a bond between two like atoms of a non-metal or metalloid to those atoms.", "Electrons between the atoms, as in an electride, count as an atom's unless the density has a maximum there."], "structure": {"cell": {"a": 2.938}, "sites": [["Ti", "1a", 0, 0, 0], ["Fe", "1b", 0.5, 0.5, 0.5]], "relaxed_in": "r²SCAN", "starting_structure": "a guess, made by putting other elements into another crystal's structure, and relaxing or resizing it with learned potentials"}, "values": {"mean_charges_e": {"Ti": 1.31, "Fe": -1.31}, "mean_basin_volumes_Å3": {"Ti": 9.4, "Fe": 16.0}}, "ground_state": {"method": "r²SCAN", "program": "our DFT code", "energy_above_hull_meV_per_atom": 0, "magnetic_order": "none"}, "notes_on_the_results": {"notes": ["The remaining notes are on the crystal's structure and ground state.", "The crystal's relaxation began in space group Cmcm with 4 atoms in the primitive cell, and ended within 0.03 Å of the higher symmetry of space group Pm-3m."]}, "run_times": {"this_property": ["Our DFT code, r²SCAN single point with Bader charges (2 atoms, 8,788 k-points): 5 s on 4 vCPUs (Intel Xeon)."]}}